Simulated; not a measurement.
{"formula": "Li2CuAt3", "space_group": "Cc", "property": "relaxed structure and formation energy", "method": {"name": "r²SCAN+rVV10", "program": "our DFT code", "known_error": "On compounds with a large volume per atom in our tests, it missed measured formation enthalpies by 0.06 eV per atom and volumes by 1.7% on average."}, "notes": ["A learned potential took the relaxation's first steps, and DFT finished it. No distortion of lower symmetry was looked for, except any that an order of spins or orbitals brings, so the crystal may be unstable against one.", "The values with spin–orbit coupling rest on a further run, with no atom moved. All the others leave it out. In our tests on six compounds, our DFT code and VASP differed by 0.01 eV per atom on average in the coupling's effect on the formation energy.", "The hull is built from a list of measured and predicted phases of these elements, in the same method. Most of those were relaxed by a learned potential and then loosely by DFT, which in a few left the potential's cell as it was.", "A label such as Li1 counts that element's sites, in the structure's order.", "The formation energy is relative to bcc Li, fcc Cu and solid At₂ (a calculated form, as the solid has never been made).", "Our list of phases has no other structure of this formula, so none was compared.", "Nearly all the compounds of At from which the hull is built are copies of like elements' compounds, so a missing competing phase is likelier than usual.", "Spin–orbit coupling, left out unless a result names it, is strong in At. In our r²SCAN tests it raised four astatides' formation energies by 0.2 eV per At atom, lowered KAtF₄'s by as much, and narrowed the astatides' gaps by up to 0.9 eV.", "Astatine has no stable isotope, so this crystal is radioactive.", "The gap in r²SCAN+rVV10 is typically 20 to 30% too narrow, by our tests.", "With spin–orbit coupling a gap in r²SCAN+rVV10 is usually too narrow, so it needn't be nearer the real one than the gap without."], "structure": {"cell": {"a": 7.868, "b": 13.694, "c": 7.842, "beta": 109.09}, "sites": [["Li", "4a", 0, 0.0839, 0], ["Li", "4a", 0.0013, 0.2538, 0.5012], ["Cu", "4a", 0.0016, 0.4196, 0.0013], ["At", "4a", 0.365, 0.4155, 0.119], ["At", "4a", 0.3802, 0.2429, 0.6206], ["At", "4a", 0.3828, 0.0765, 0.1369]], "relaxed_in": "r²SCAN+rVV10", "before_relaxation": {"source": "a guess, made by putting other elements into another crystal's structure, with its cell estimated from like compounds, by learned potentials and a fit to DFT's volumes", "space_group": "Cc", "cell": {"a": 7.969, "b": 13.858, "c": 7.938, "beta": 109.21}, "sites": [["Li", "4a", 0, 0.0841, 0], ["Li", "4a", 0.0014, 0.257, 0.5026], ["Cu", "4a", 0.0053, 0.4188, 0.0039], ["At", "4a", 0.3629, 0.4143, 0.1169], ["At", "4a", 0.3827, 0.2407, 0.6191], ["At", "4a", 0.3873, 0.0714, 0.1445]]}}, "values": {"formation_energy_eV_per_atom": -0.727, "energy_above_hull_meV_per_atom": 43, "band_gap_eV": 2.01, "gap_is_direct": true, "least_direct_gap_eV": 2.01, "density_g_per_cm3": 5.88, "volume_Å3_per_atom": 33.27, "magnetic_order": "none", "formation_energy_with_spin_orbit_eV_per_atom": -0.609, "band_gap_with_spin_orbit_eV": 1.56, "least_direct_gap_with_spin_orbit_eV": 1.56, "dimensions_of_bonding": 3, "is_polar": true, "nearest_neighbours_Å": {"Cu–At": 2.7, "Li–At": 2.82}, "neighbours": {"Li1": "4 At (2 at 2.82, 1 at 2.83 and 1 at 2.85 Å) [LiAt₄ tetrahedron]", "Li2": "4 At (2 at 2.82, 1 at 2.83 and 1 at 2.84 Å) [LiAt₄ tetrahedron]", "Cu": "4 At (3 at 2.70 and 1 at 2.71 Å) [CuAt₄ tetrahedron]", "At1": "1 Cu at 2.70 Å and 3 Li (2 at 2.82 and 1 at 2.83 Å)", "At2": "1 Cu at 2.71 Å and 3 Li (2 at 2.82 and 1 at 2.83 Å)", "At3": "2 Cu at 2.70 Å and 2 Li at 2.84 and 2.85 Å"}, "lowest_mixture_of_other_formulas": [{"formula": "LiAt", "space_group": "P6_3/mmc", "share_of_atoms": 0.667, "formation_energy_eV_per_atom": -1.147, "structure_is_by_analogy": true}, {"formula": "Cu3At4", "space_group": "P-43m", "share_of_atoms": 0.292, "formation_energy_eV_per_atom": -0.02, "structure_is_by_analogy": true}, {"formula": "Cu", "share_of_atoms": 0.042}], "energy_above_that_mixture_meV_per_atom": 43}, "notes_on_the_results": {"notes": ["The relaxed crystal is itself among the listed phases, one built by analogy with a form of Li₂CuI₃.", "No moments survive from a start with parallel spins.", "The band gap is direct, at Γ."]}, "run_times": {"relaxation_and_ground_state": ["The learned potential PET-MAD, first guess at the structure, which DFT may not use (12 atoms): 14 s on 4 vCPUs (Intel Xeon).", "Our DFT code, r²SCAN+rVV10 single point, 2 runs (12 atoms, 3×3×3 k-mesh): 87 s and 4.6 min (spin-polarised) on 4 vCPUs (Intel Xeon).", "Our DFT code, r²SCAN+rVV10 single point (12 atoms, 96 k-points): 34 s on 16 vCPUs (Intel Xeon).", "Our DFT code, r²SCAN+rVV10 relaxation (12 atoms, 3×3×3 k-mesh, 13 steps): 3.0 min on 16 vCPUs (Intel Xeon).", "Our DFT code, r²SCAN+rVV10 single point with band energies (12 atoms, 3×3×3 k-mesh, bands at 80 k-points): 39 s on 16 vCPUs (Intel Xeon).", "Our DFT code, r²SCAN+rVV10 single point with band energies (12 atoms, 3×3×3 k-mesh, bands at 19 k-points): 2.4 min on 4 vCPUs (Intel Xeon).", "Our DFT code, r²SCAN+rVV10+SOC single point with band energies, 2 runs (12 atoms, 3×3×3 k-mesh): 1.8 min (bands at 11 k-points) and 14 min (with a search for the band edges over many further k-points) on 16 vCPUs (Intel Xeon).", "Together these used 6.0 vCPU-hours."]}}